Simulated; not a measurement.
{"material": "Im-3m K(100) on P4/nmm BaZrN₂(001)", "family": "metals on semiconductors and insulators", "design": {"substrate": "BaZrN2", "film": "K", "fit": 1}, "method": "One abrupt interface between two stoichiometric slabs in vacuum, at 0 K, with the film strained to the substrate. Indices are on the axes of each space group's standard setting. Each crystal was relaxed beforehand in r²SCAN+rVV10 in VASP. The learned potential PET-MAD ranked its faces and endings, and with D3 chose the arrangement, and but for magnetic metals and some other magnets set the film's thinning and inner displacements and each slab's far face, which DFT holds as they are. r²SCAN+rVV10 in our DFT code (PAW, 480 eV, dipole correction) relaxed up to 6 Å on each side of the interface, and the same atoms of each slab alone, for up to three pairs of endings. The values are those of the pair with the highest work of separation less the cost of its two cuts, which is the potential's less what the bare slabs gain in DFT. Band edges are those of the unstrained bulk crystals in HSE06, plus any spin–orbit shift from r²SCAN in VASP, lined up by the atoms' potentials in each slab's middle, and followed to the interface along any field there.", "check_against_measurements": {"summary": "The barriers were compared with published measurements on 249 pairs, whatever face was measured and with a pair's two barriers related by its measured gap, and were 0.45 eV off for electrons and 0.53 for holes (root mean square), with the largest misses on wide gaps. Their differences between two substrates under one metal beat predicting none, though for electrons only narrowly without the gaps of over 5 eV, but those between two metals on one substrate didn't: they were 0.44 eV off against 0.38, though 70% of those measured at 0.2 eV or more had the right sign. The works were compared with those of 62 pairs, mostly from liquid drops on ceramics or glass and then raised by 28% (the median by which the solid metals' calculated surface energies exceed their liquids' measured surface tensions), and were 0.76 J/m² too high on average, most of all on nitrides, SiC and diamond, and their differences were worse than predicting none (1.04 against 0.54 J/m²). The dipole is unchecked. Where two metals' barriers were calculated to differ by 0.65 eV or more, the measured difference was typically a third of that, so a ranking of metals is the calculation's, and may not hold in real contacts. The 25 electron barriers that were calculated at 0.6 eV or less, with 1.5 eV or more for holes, were 0.5 eV too low on average. About a fifth of the library was added after this comparison: most of its magnets, ordered alloys and semimetals, every crystal of over 24 atoms, and those with Pr, Nd or a noble gas. Eleven electron barriers with those metals, seven of them Cr's, were then 0.77 eV off, or 0.43 without Cr on BN, which was 2.2 eV too low. Three more were stopped unfinished.", "properties": {"electron barrier": {"bar": "missed, with an error in a change of substrate of 0.63 eV, against a bar of 0.40 and 1.31 for predicting no change", "least_change_taken_as_resolved": "0.65 eV"}, "hole barrier": {"bar": "missed, with an error in a change of substrate of 0.80 eV, against a bar of 0.40 and 1.71 for predicting no change", "least_change_taken_as_resolved": "0.8 eV"}}, "failed": {"a barrier's change between two metals on one substrate": "an error of 0.44 eV, against a bar of 0.40 and 0.38 for predicting no change", "work of separation": "an error in a change of 1.04 J/m², against a bar of 0.45 and 0.54 for predicting no change"}}, "known_limit": "Against measurements of liquid metals on crystals with a gap, this method's works of separation did worse than predicting no change. They are those of ideal, clean faces, and can be many times the measured ones, above all on diamond, SiC and nitrides.", "warnings": ["Nothing tests how far the two crystals would react in time, or whether this interface could be grown. Other faces, endings or oxygen contents can give very different values."], "caution": "Some of these results are doubtful; see the notes after them.", "substrate": {"formula": "BaZrN2", "space_group": "P4/nmm", "lattice_lengths_A": [4.163, 4.163, 8.362], "face": "(001)", "cells_in_the_ending": 1, "outer_planes_before_relaxing": "BaN, Zr at 2.2 Å, N₂ at 2.9 Å", "on_the_relaxed_bare_face": "each element's outermost atom lies at a depth of 0.0 Å for Ba, 0.3 Å for N and 2.2 Å for Zr", "hse06_gap_eV": 1.98, "r2scan_rvv10_gap_without_spin_orbit_coupling_eV": 1.43, "spin_orbit_coupling_included": true, "bare_ionisation_energy_eV": 2.73, "bare_electron_affinity_eV": 0.74}, "film": {"formula": "K", "space_group": "Im-3m", "lattice_lengths_A": [5.304, 5.304, 5.304], "face": "(100)", "cells_in_the_ending": 1, "outer_planes_before_relaxing": "K, K at 2.7 Å", "note": "The lattice lengths are the unstrained crystal's, and the bare levels the strained film's.", "bare_work_function_eV": 2.2}, "fit": "5 cells of K(100) on 8 of BaZrN₂(001), with [012] along [110], in 138.6 Å² and 217 atoms; the film is strained by −0.7% and −0.7% in the plane and +1.8% along its normal", "values": {"electron_barrier_eV": 0.45, "hole_barrier_eV": 1.53, "work_of_separation_J_per_m2": 0.28, "shortest_distance_across_A": 2.9, "interface_dipole_eV": 1.01}, "standard_errors": {}, "definitions": {"electron_barrier_eV": "The substrate's conduction edge less the Fermi level.", "hole_barrier_eV": "The Fermi level less the substrate's valence edge.", "work_of_separation_J_per_m2": "The energy to part the interface into two relaxed slabs, with the film still strained.", "shortest_distance_across_A": "The shortest distance between an atom of the substrate and one of the film.", "interface_dipole_eV": "How far joining raises the film's levels against the substrate's, from where a common vacuum level puts them."}, "search": ["the learned potential PET-MAD, with D3's dispersion, relaxed 32 placings, and has a work of separation of 0.18 J/m² for this one", "BaZrN₂ ends, before relaxing and in one cell of its face, in BaN, Zr at 2.2 Å, N₂ at 2.9 Å"], "other_endings": [], "bonding": "shortest distance across 2.90 Å (K–N, the film's atom first); contacts within 1.17 times their covalent radii and 0.7 Å of both atoms' shortest: K–N 3.6 per nm² at 2.90–3.04 Å", "structure": {"cell_A": [[8.325, 8.325, 0.0], [-8.325, 8.325, 0.0], [0.0, 0.0, 50.4]], "symbols": "Ba N Zr N N Zr N Ba Ba N Zr N N Zr N Ba Ba N Zr N N Zr N Ba Ba N Zr N N Zr N Ba Ba N Zr N N Zr N Ba Ba N Zr N N Zr N Ba Ba N Zr N N Zr N Ba Ba N Zr N N Zr N Ba Ba N Zr N N Zr N Ba Ba N Zr N N Zr N Ba Ba N Zr N N Zr N Ba Ba N Zr N N Zr N Ba Ba N Zr N N Zr N Ba Ba N Zr N N Zr N Ba Ba N Zr N N Zr N Ba Ba N Zr N N Zr N Ba Ba N Zr N N Zr N Ba Ba N Zr N N Zr N Ba Ba N Zr N N Zr N Ba Ba N Zr N N Zr N Ba Ba N Zr N N Zr N Ba Ba N Zr N N Zr N Ba Ba N Zr N N Zr N Ba Ba N Zr N N Zr N Ba K K K K K K K K K K K K K K K K K K K K K K K K K", "substrate_atoms": 192, "positions_from_the_learned_potential_A": [[-4.16, 6.24, 6.86], [-2.09, 4.16, 7.2], [-2.08, 4.16, 9.18], [4.17, 12.48, 9.91], [-2.08, 6.24, 9.92], [-4.16, 6.24, 10.64], [-4.16, 6.24, 12.63], [-2.08, 4.16, 12.81], [-4.16, 6.24, 15.35], [-2.08, 4.16, 15.54], [-2.08, 4.16, 17.53], [-4.16, 4.16, 18.26], [-2.08, 6.24, 18.26], [-4.16, 6.24, 19.0], [-4.16, 6.24, 20.99], [-2.08, 4.16, 21.17], [-4.16, 6.24, 23.72], [-2.08, 4.16, 23.9], [-2.09, 4.17, 25.89], [-4.16, 4.18, 26.63], [-2.08, 6.25, 26.63], [-4.16, 6.27, 27.36], [-4.17, 6.32, 29.34], [-2.11, 4.16, 29.73], [-4.16, 10.4, 6.86], [-2.09, 8.32, 7.2], [-2.08, 8.32, 9.18], [-4.16, 8.32, 9.91], [-2.08, 10.4, 9.92], [-4.16, 10.41, 10.64], [-4.16, 10.41, 12.63], [-2.08, 8.33, 12.81], [-4.16, 10.41, 15.35], [-2.08, 8.33, 15.54], [-2.08, 8.33, 17.53], [-4.16, 8.33, 18.26], [-2.08, 10.41, 18.26], [-4.16, 10.41, 19.0], [-4.16, 10.41, 20.99], [-2.08, 8.33, 21.17], [-4.16, 10.41, 23.72], [-2.08, 8.33, 23.9], [-2.08, 8.32, 25.88], [-4.16, 8.33, 26.59], [-2.07, 10.41, 26.6], [-4.16, 10.41, 27.32], [-4.14, 10.43, 29.28], [-2.05, 8.35, 29.66], [0.01, 2.08, 6.86], [-6.25, 8.32, 7.2], [-6.24, 8.32, 9.18], [0.0, 16.65, 9.91], [-6.24, 10.4, 9.92], [-0.0, 2.08, 10.64], [0.0, 2.08, 12.63], [-6.24, 8.33, 12.81], [0.0, 2.08, 15.35], [-6.24, 8.33, 15.54], [-6.24, 8.33, 17.53], [0.0, 0.0, 18.26], [-6.24, 10.41, 18.26], [0.0, 2.08, 19.0], [0.0, 2.08, 20.99], [-6.24, 8.33, 21.17], [0.0, 2.08, 23.72], [-6.24, 8.33, 23.9], [-6.25, 8.33, 25.89], [-0.01, 0.01, 26.61], [2.07, 2.08, 26.63], [-0.01, 2.1, 27.36], [0.0, 2.08, 29.34], [-6.25, 8.33, 29.62], [0.01, 6.24, 6.86], [2.08, 4.16, 7.2], [2.08, 4.16, 9.18], [0.0, 4.16, 9.91], [2.08, 6.24, 9.92], [-0.0, 6.24, 10.64], [0.0, 6.24, 12.63], [2.08, 4.16, 12.81], [0.0, 6.24, 15.35], [2.08, 4.16, 15.54], [2.08, 4.16, 17.53], [0.0, 4.16, 18.26], [2.08, 6.24, 18.26], [0.0, 6.24, 19.0], [0.0, 6.24, 20.99], [2.08, 4.16, 21.17], [0.0, 6.24, 23.72], [2.08, 4.16, 23.9], [2.08, 4.17, 25.89], [-0.01, 4.17, 26.62], [2.09, 6.24, 26.64], [0.01, 6.24, 27.37], [0.01, 6.28, 29.35], [2.12, 4.08, 29.71], [0.01, 10.4, 6.86], [2.08, 8.32, 7.2], [2.08, 8.32, 9.18], [0.0, 8.32, 9.91], [2.08, 10.4, 9.92], [-0.0, 10.41, 10.64], [-0.0, 10.41, 12.63], [2.08, 8.33, 12.81], [-0.0, 10.41, 15.35], [2.08, 8.33, 15.54], [2.08, 8.33, 17.53], [0.0, 8.33, 18.26], [2.08, 10.41, 18.26], [-0.0, 10.41, 19.0], [-0.0, 10.41, 20.99], [2.08, 8.33, 21.17], [-0.0, 10.41, 23.72], [2.08, 8.33, 23.9], [2.09, 8.32, 25.89], [0.01, 8.31, 26.6], [2.1, 10.41, 26.58], [0.02, 10.41, 27.3], [-0.0, 10.45, 29.27], [2.1, 8.3, 29.63], [0.01, 14.57, 6.86], [2.08, 12.48, 7.2], [2.08, 12.49, 9.18], [0.0, 12.48, 9.91], [2.08, 14.57, 9.92], [-0.0, 14.57, 10.64], [0.0, 14.57, 12.63], [2.08, 12.49, 12.81], [0.0, 14.57, 15.35], [2.08, 12.49, 15.54], [2.08, 12.49, 17.53], [0.0, 12.49, 18.26], [2.08, 14.57, 18.26], [0.0, 14.57, 19.0], [0.0, 14.57, 20.99], [2.08, 12.49, 21.17], [0.0, 14.57, 23.72], [2.08, 12.49, 23.9], [2.09, 12.5, 25.88], [0.01, 12.49, 26.59], [-6.24, 6.26, 26.62], [-0.01, 14.58, 27.31], [-0.01, 14.57, 29.27], [2.01, 12.54, 29.65], [4.17, 6.24, 6.86], [-2.09, 12.48, 7.2], [-2.08, 12.49, 9.18], [-4.16, 12.48, 9.91], [-2.08, 14.57, 9.92], [4.16, 6.24, 10.64], [4.16, 6.24, 12.63], [-2.08, 12.49, 12.81], [4.16, 6.24, 15.35], [-2.08, 12.49, 15.54], [-2.08, 12.49, 17.53], [4.16, 4.16, 18.26], [6.24, 6.24, 18.26], [4.16, 6.24, 19.0], [4.16, 6.24, 20.99], [-2.08, 12.49, 21.17], [4.16, 6.24, 23.72], [-2.08, 12.49, 23.9], [-2.08, 12.49, 25.88], [-4.16, 12.49, 26.59], [6.23, 6.25, 26.59], [4.17, 6.22, 27.37], [4.2, 6.22, 29.35], [-2.0, 12.37, 29.62], [4.17, 10.4, 6.86], [6.24, 8.32, 7.2], [6.24, 8.32, 9.18], [4.17, 8.32, 9.91], [6.24, 10.4, 9.92], [4.16, 10.41, 10.64], [4.16, 10.41, 12.63], [6.24, 8.33, 12.81], [4.16, 10.41, 15.35], [6.24, 8.33, 15.54], [6.24, 8.33, 17.53], [4.16, 8.33, 18.26], [6.24, 10.41, 18.26], [4.16, 10.41, 19.0], [4.16, 10.41, 20.99], [6.24, 8.33, 21.17], [4.16, 10.41, 23.72], [6.24, 8.33, 23.9], [6.23, 8.34, 25.89], [4.16, 8.32, 26.67], [6.23, 10.42, 26.63], [4.15, 10.43, 27.37], [4.11, 10.46, 29.35], [6.25, 8.27, 29.6], [-2.5, 12.89, 43.54], [-0.84, 9.55, 40.85], [-2.5, 12.89, 38.15], [-0.97, 9.88, 35.13], [4.76, 5.88, 32.6], [2.49, 11.22, 43.54], [4.16, 7.89, 40.85], [2.49, 11.22, 38.15], [4.09, 7.95, 35.98], [3.54, 10.55, 32.81], [-4.17, 7.89, 43.54], [-2.5, 4.56, 40.85], [-4.17, 7.89, 38.15], [-2.42, 4.47, 35.79], [-4.28, 6.9, 32.84], [0.83, 6.23, 43.54], [2.49, 2.89, 40.85], [0.83, 6.23, 38.15], [2.76, 2.88, 35.45], [0.3, 6.32, 32.87], [-0.84, 1.23, 43.54], [0.83, 14.55, 40.85], [-0.84, 1.23, 38.15], [0.63, 14.36, 35.27], [-0.23, 1.6, 32.88]], "relaxed_positions_A": [[-4.16, 6.24, 6.86], [-2.09, 4.16, 7.2], [-2.08, 4.16, 9.18], [4.17, 12.48, 9.91], [-2.08, 6.24, 9.92], [-4.16, 6.24, 10.64], [-4.16, 6.24, 12.63], [-2.08, 4.16, 12.81], [-4.16, 6.24, 15.35], [-2.08, 4.16, 15.54], [-2.08, 4.16, 17.53], [-4.16, 4.16, 18.26], [-2.08, 6.24, 18.26], [-4.16, 6.24, 19.0], [-4.16, 6.24, 20.99], [-2.08, 4.16, 21.17], [-4.16, 6.24, 23.72], [-2.08, 4.16, 23.9], [-2.09, 4.17, 25.9], [-4.16, 4.17, 26.65], [-2.08, 6.24, 26.66], [-4.17, 6.26, 27.38], [-4.19, 6.3, 29.38], [-2.12, 4.2, 29.57], [-4.16, 10.4, 6.86], [-2.09, 8.32, 7.2], [-2.08, 8.32, 9.18], [-4.16, 8.32, 9.91], [-2.08, 10.4, 9.92], [-4.16, 10.41, 10.64], [-4.16, 10.41, 12.63], [-2.08, 8.33, 12.81], [-4.16, 10.41, 15.35], [-2.08, 8.33, 15.54], [-2.08, 8.33, 17.53], [-4.16, 8.33, 18.26], [-2.08, 10.41, 18.26], [-4.16, 10.41, 19.0], [-4.16, 10.41, 20.99], [-2.08, 8.33, 21.17], [-4.16, 10.41, 23.72], [-2.08, 8.33, 23.9], [-2.08, 8.31, 25.88], [-4.16, 8.32, 26.6], [-2.07, 10.4, 26.58], [-4.15, 10.4, 27.31], [-4.13, 10.41, 29.27], [-2.06, 8.43, 29.59], [0.01, 2.08, 6.86], [-6.25, 8.32, 7.2], [-6.24, 8.32, 9.18], [0.0, 16.65, 9.91], [-6.24, 10.4, 9.92], [0.0, 2.08, 10.64], [0.0, 2.08, 12.63], [-6.24, 8.33, 12.81], [0.0, 2.08, 15.35], [-6.24, 8.33, 15.54], [-6.24, 8.33, 17.53], [0.0, 0.0, 18.26], [-6.24, 10.41, 18.26], [0.0, 2.08, 19.0], [0.0, 2.08, 20.99], [-6.24, 8.33, 21.17], [0.0, 2.08, 23.72], [-6.24, 8.33, 23.9], [-6.25, 8.33, 25.88], [-0.01, 0.01, 26.62], [2.07, 2.08, 26.64], [-0.01, 2.08, 27.38], [0.01, 2.04, 29.37], [-6.26, 8.33, 29.52], [0.01, 6.24, 6.86], [2.08, 4.16, 7.2], [2.08, 4.16, 9.18], [0.0, 4.16, 9.91], [2.08, 6.24, 9.92], [0.0, 6.24, 10.64], [0.0, 6.24, 12.63], [2.08, 4.16, 12.81], [0.0, 6.24, 15.35], [2.08, 4.16, 15.54], [2.08, 4.16, 17.53], [0.0, 4.16, 18.26], [2.08, 6.24, 18.26], [0.0, 6.24, 19.0], [0.0, 6.24, 20.99], [2.08, 4.16, 21.17], [0.0, 6.24, 23.72], [2.08, 4.16, 23.9], [2.07, 4.16, 25.89], [-0.01, 4.16, 26.65], [2.09, 6.24, 26.66], [0.0, 6.24, 27.4], [-0.0, 6.28, 29.39], [2.17, 4.06, 29.57], [0.01, 10.4, 6.86], [2.08, 8.32, 7.2], [2.08, 8.32, 9.18], [0.0, 8.32, 9.91], [2.08, 10.4, 9.92], [0.0, 10.41, 10.64], [0.0, 10.41, 12.63], [2.08, 8.33, 12.81], [0.0, 10.41, 15.35], [2.08, 8.33, 15.54], [2.08, 8.33, 17.53], [0.0, 8.33, 18.26], [2.08, 10.41, 18.26], [0.0, 10.41, 19.0], [0.0, 10.41, 20.99], [2.08, 8.33, 21.17], [0.0, 10.41, 23.72], [2.08, 8.33, 23.9], [2.09, 8.31, 25.89], [0.01, 8.31, 26.62], [2.1, 10.4, 26.59], [0.01, 10.41, 27.3], [-0.01, 10.43, 29.26], [2.05, 8.35, 29.52], [0.01, 14.57, 6.86], [2.08, 12.48, 7.2], [2.08, 12.49, 9.18], [0.0, 12.48, 9.91], [2.08, 14.57, 9.92], [0.0, 14.57, 10.64], [0.0, 14.57, 12.63], [2.08, 12.49, 12.81], [0.0, 14.57, 15.35], [2.08, 12.49, 15.54], [2.08, 12.49, 17.53], [0.0, 12.49, 18.26], [2.08, 14.57, 18.26], [0.0, 14.57, 19.0], [0.0, 14.57, 20.99], [2.08, 12.49, 21.17], [0.0, 14.57, 23.72], [2.08, 12.49, 23.9], [2.09, 12.49, 25.88], [0.01, 12.49, 26.58], [-6.24, 6.25, 26.62], [-0.01, 14.57, 27.31], [-0.01, 14.55, 29.27], [1.95, 12.56, 29.6], [4.17, 6.24, 6.86], [-2.09, 12.48, 7.2], [-2.08, 12.49, 9.18], [-4.16, 12.48, 9.91], [-2.08, 14.57, 9.92], [4.16, 6.24, 10.64], [4.16, 6.24, 12.63], [-2.08, 12.49, 12.81], [4.16, 6.24, 15.35], [-2.08, 12.49, 15.54], [-2.08, 12.49, 17.53], [4.16, 4.16, 18.26], [6.24, 6.24, 18.26], [4.16, 6.24, 19.0], [4.16, 6.24, 20.99], [-2.08, 12.49, 21.17], [4.16, 6.24, 23.72], [-2.08, 12.49, 23.9], [-2.08, 12.49, 25.88], [-4.17, 12.49, 26.59], [6.23, 6.25, 26.6], [4.17, 6.22, 27.38], [4.21, 6.18, 29.38], [-1.99, 12.37, 29.61], [4.17, 10.4, 6.86], [6.24, 8.32, 7.2], [6.24, 8.32, 9.18], [4.17, 8.32, 9.91], [6.24, 10.4, 9.92], [4.16, 10.41, 10.64], [4.16, 10.41, 12.63], [6.24, 8.33, 12.81], [4.16, 10.41, 15.35], [6.24, 8.33, 15.54], [6.24, 8.33, 17.53], [4.16, 8.33, 18.26], [6.24, 10.41, 18.26], [4.16, 10.41, 19.0], [4.16, 10.41, 20.99], [6.24, 8.33, 21.17], [4.16, 10.41, 23.72], [6.24, 8.33, 23.9], [6.23, 8.33, 25.89], [4.16, 8.32, 26.69], [6.23, 10.41, 26.66], [4.15, 10.42, 27.4], [4.1, 10.44, 29.39], [6.27, 8.24, 29.51], [-2.47, 12.9, 43.32], [-0.81, 9.57, 40.62], [-2.47, 12.9, 37.92], [-0.85, 9.87, 34.78], [4.56, 5.95, 32.25], [2.52, 11.24, 43.32], [4.19, 7.9, 40.62], [2.52, 11.24, 37.92], [4.12, 7.96, 35.71], [3.75, 10.51, 32.32], [-4.14, 7.91, 43.32], [-2.47, 4.57, 40.62], [-4.14, 7.91, 37.92], [-2.4, 4.47, 35.54], [-4.25, 6.75, 32.39], [0.86, 6.24, 43.32], [2.52, 2.91, 40.62], [0.86, 6.24, 37.92], [2.8, 2.87, 35.19], [0.2, 6.29, 32.37], [-0.81, 1.25, 43.32], [0.86, 14.56, 40.62], [-0.81, 1.25, 37.92], [0.56, 14.45, 34.95], [-0.15, 1.77, 32.37]], "largest_force_eV_per_A": 0.065}, "notes_on_the_results": {"warnings": ["The slab of BaZrN₂ carries a field, by which its levels are put 0.19 eV lower at the interface than in its middle. The values are less sure for that.", "The joined cell has rearranged, moving an atom of K in K by 1.9 Å, and another search could end elsewhere.", "In the joined cell, through much of the slab of K, some distances between neighbours have changed by about 0.3 Å beyond any strain, so it may no longer have the structure that is named."]}, "run_times": ["structure search with the learned potential PET-MAD and D3 (217 atoms): 397 s on 16 vCPUs (AMD EPYC).", "r²SCAN+rVV10 potentials and edges of a bulk crystal in our DFT code (8 atoms): 4 s on 16 vCPUs (AMD EPYC).", "HSE06 band edges of a bulk crystal in our DFT code (8 atoms): 23 s on 16 vCPUs (AMD EPYC).", "r²SCAN+rVV10 relaxation of a slab in our DFT code, 3 runs (25 to 217 atoms): 51 to 5,886 s each on 16 vCPUs (Intel Xeon).", "r²SCAN+rVV10 single point of a slab in our DFT code (217 atoms): 2,186 s on 60 vCPUs (AMD EPYC).", "r²SCAN+rVV10 relaxation of a slab in our DFT code (192 atoms): 1,247 s on 16 vCPUs (Intel Xeon).", "r²SCAN+rVV10 single point of a slab in our DFT code (192 atoms): 308 s on 60 vCPUs (Intel Xeon).", "r²SCAN+rVV10 single point of a slab in our DFT code (25 atoms): 110 s on 16 vCPUs (Intel Xeon)."]}